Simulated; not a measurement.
{"formula": "Sr2SiTe2S2", "space_group": "P2_1/m", "property": "dielectric response", "method": {"name": "r²SCAN perturbation theory for the field, and r²SCAN+rVV10 finite displacements for the vibrations, at 0 K", "program": "dft", "known_error": "In our tests against measurements, in r²SCAN, electronic permittivities of main-group and closed-shell compounds were typically 4% too high (65 crystals), and static ones under 20 were 4% off (85, mostly measured at room temperature)."}, "notes": ["In our tests on crystals that have gaps under 1.5 eV and no Pb or Bi, the electronic permittivity was up to 40% off.", "The indices and the reflectance, at normal incidence, hold well below the gap and above the vibrations, and the polarisability is by Clausius and Mossotti's relation. A single permittivity is a mean over directions, and the single index and the reflectance follow from the mean electronic permittivity. The principal indices are listed lowest first, and the birefringence is their spread.", "Tensors have x along a and y in the plane of a and b, and a Born tensor is that of the atom at its site's listed position, with a row for each direction of the field. An element's sites are numbered in the structure's order.", "The listed frequencies are harmonic, at Γ and transverse, with each degenerate set given once. Stability away from Γ wasn't calculated.", "The values leave out spin–orbit coupling.", "The remaining notes are on the crystal's structure and ground state.", "The gap in r²SCAN+rVV10 is typically 20 to 30% too narrow, by our tests."], "structure": {"cell": {"a": 7.127, "b": 6.79, "c": 8.57, "beta": 107.42}, "sites": [["Sr", "2e", 0.2045, 0.25, 0.05], ["Sr", "2e", 0.217, 0.25, 0.5551], ["Si", "2e", 0.7834, 0.25, 0.6945], ["Te", "2e", 0.6057, 0.25, 0.9052], ["Te", "2e", 0.6044, 0.25, 0.3969], ["S", "4f", 0.0197, 0.5058, 0.2555]], "relaxed_in": "r²SCAN+rVV10", "starting_structure": "a guess, made by putting other elements into another crystal's structure, and relaxing or resizing it with learned potentials"}, "values": {"static_permittivity": 12.4, "electronic_permittivity": 5.81, "ionic_permittivity": 6.63, "refractive_index": 2.41, "principal_refractive_indices": [2.357, 2.36, 2.511], "birefringence": 0.154, "reflectance_below_the_gap": 0.171, "electronic_polarisability_Å3_per_formula_unit": 29.1, "static_permittivity_tensor": [[11.4, 0, 0.4], [0, 14.8, 0], [0.4, 0, 11.2]], "electronic_permittivity_tensor": [[5.63, 0, -0.2], [0, 5.55, 0], [-0.2, 0, 6.24]], "born_charges_e": [{"site": "Sr1", "mean": 2.78, "tensor": [[2.56, 0, 0.35], [0, 2.68, 0], [0.11, 0, 3.1]]}, {"site": "Sr2", "mean": 2.44, "tensor": [[2.76, 0, -0.23], [0, 2.6, 0], [0.01, 0, 1.96]]}, {"site": "Si", "mean": 2.48, "tensor": [[2.42, 0, -0.23], [0, 1.97, 0], [-0.21, 0, 3.04]]}, {"site": "Te1", "mean": -1.92, "tensor": [[-2.35, 0, 0.51], [0, -1.46, 0], [0.76, 0, -1.95]]}, {"site": "Te2", "mean": -1.79, "tensor": [[-1.5, 0, -0.31], [0, -1.44, 0], [-0.6, 0, -2.45]]}, {"site": "S", "mean": -1.99, "tensor": [[-1.94, -0.19, -0.05], [-0.25, -2.18, -0.1], [-0.04, -0.05, -1.85]]}], "infrared_active_frequencies_cm-1": [49, 57, 71, 80, 81, 100, 110, 117, 138, 141, 177, 181, 209, 214, 299, 393, 495, 502], "permittivity_that_each_adds": [1.2, 1.02, 0.04, 0.35, 0.04, 0.82, 0.9, 0.4, 0.21, 0.52, 0.0, 0.19, 0.29, 0.07, 0.09, 0.26, 0.1, 0.12], "other_optical_frequencies_cm-1": [51, 53, 70, 73, 78, 79, 91, 95, 97, 105, 109, 125, 132, 179, 193, 207, 224, 298, 387, 494, 504], "highest_polar_longitudinal_frequency_cm-1": 518}, "ground_state": {"method": "r²SCAN+rVV10", "program": "dft", "energy_above_hull_meV_per_atom": 0, "magnetic_order": "none"}, "notes_on_the_results": {"notes": ["Of the 6.63 that the ions add to the mean permittivity, 1.20 comes from the vibration at 49 cm⁻¹ (kinetic energy 65% Te and 29% Sr), 1.02 from that at 57 cm⁻¹ (72% Te and 22% Sr) and 0.90 from that at 110 cm⁻¹ (53% Sr and 43% Te). The polar vibrations' mean frequency, weighted by what each adds and taken over inverse squares, is 77 cm⁻¹.", "The lowest optical vibration's kinetic energy is 65% Te and 29% Sr, and the highest one's 59% Si and 40% S.", "The structure's symmetry forbids piezoelectricity."]}, "run_times": {"this_property": ["r²SCAN+rVV10 finite-difference Γ-point phonons with their ground state (14 atoms, 40 k-points): 1.8 min on 16 vCPUs (AMD EPYC).", "r²SCAN DFPT permittivity and Born charges with their ground state (14 atoms, 40 k-points, further k-points of its own for the field's response): 73 s on 16 vCPUs (AMD EPYC).", "Together these used 49 vCPU-minutes."]}}